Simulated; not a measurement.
{"series": "Core-level shifts of the host's atoms around a guest on a site of Zr next to Sr on a site of Zr in monoclinic ZrO₂", "what_changes": "the guest and the charge, and with them at times the shape or the kind of site", "about": "These values are gathered from the members' own records, and the series may have further members that aren't given here. A pair of members is compared in the methods that have both. The methods disagree on it if two put it in opposite orders, each by more than any stated margin, and it's otherwise too close to tell if one is within that margin. Signs are counted likewise. A percentage is null where the mean size is within the margin. Agreement between methods doesn't show that they're right.", "quantities": [{"quantity": "the O 1s shift of any O that is bonded to H, or else of the defect's own O, or else of the one whose bonds it changes most, or if our count of bonds finds none, of the one within 5.5 Å that has the largest initial-state shift, against its own site in the perfect crystal (or, if it's on none, the mean of the sites), in eV", "methods_and_checks": ["Each is a ΔSCF shift in VASP, with a whole core hole, on r²SCAN's structure in a cell of 144 sites, and is positive for a higher binding energy. A small v is a vacancy. This method missed its lab check: r²SCAN's shifts of hosts' atoms were a mean 56% off those measured for the same bonds at surfaces, at interfaces and in films, mostly too large at charged defects and too small at neutral ones, and its shifts of guests were 89% off. That of Si–H in silicon had the wrong sign, and no metal's line was checked."], "members": [{"member": "Al_Zr–Sr_Zr(-3)", "note": "The O is on or near a site of its own, 1.8 Å from the nearest part of the defect, and has 1 Al at 1.81 Å, 1 Zr at 2.02 Å and 1 Sr at 2.39 Å.", "r²SCAN": -1.26, "HSE06": -1.33, "PBEsol": -1.22}, {"member": "Ga_Zr–Sr_Zr(-3)", "note": "The O is on or near a site of its own, 1.9 Å from the nearest part of the defect, and has 1 Ga at 1.87 Å, 1 Zr at 2.02 Å and 1 Sr at 2.36 Å.", "r²SCAN": -1.15, "HSE06": -1.21, "PBEsol": -1.1}, {"member": "Ge_Zr–Sr_Zr(-2)", "note": "The O is on or near a site of its own, 1.8 Å from the nearest part of the defect, and has 1 Ge at 1.81 Å, 1 Zr at 2.10 Å and 1 Sr at 2.39 Å.", "r²SCAN": -0.55, "HSE06": -0.58, "PBEsol": -0.55}, {"member": "Nb_Zr–Sr_Zr(-1)", "note": "The O is on or near a site of its own, 1.8 Å from the nearest part of the defect, and has 1 Nb at 1.84 Å, 1 Zr at 2.18 Å and 1 Sr at 2.35 Å.", "r²SCAN": -0.06, "HSE06": -0.06, "PBEsol": -0.08}, {"member": "Si_Zr–Sr_Zr(-2)", "note": "The O is on or near a site of its own, 1.6 Å from the nearest part of the defect, and has 1 Si at 1.61 Å, 1 Zr at 2.22 Å and 1 Sr at 2.43 Å.", "r²SCAN": 0.12, "HSE06": 0.11, "PBEsol": 0.07}], "agreement": {"margin": 0.1, "all methods": {"on_each_member's_sign": {"agree": 3, "disagree": 0, "too_close_to_tell": 2}, "on_each_pair's_order": {"agree": 10, "disagree": 0}}, "HSE06 against r²SCAN": {"on_each_member's_sign": {"agree": 4, "disagree": 0, "too_close_to_tell": 1}, "on_each_pair's_order": {"agree": 10, "disagree": 0}, "mean_difference": -0.034, "mean_absolute_difference_as_percent_of_the_mean_size": 5.4, "mean_absolute_difference_in_changes_between_members_as_percent_of_their_mean_size": 4.9}, "PBEsol against r²SCAN": {"on_each_member's_sign": {"agree": 3, "disagree": 0, "too_close_to_tell": 2}, "on_each_pair's_order": {"agree": 10, "disagree": 0}, "mean_difference": 0.004, "mean_absolute_difference_as_percent_of_the_mean_size": 5.1, "mean_absolute_difference_in_changes_between_members_as_percent_of_their_mean_size": 6.8}}}]}